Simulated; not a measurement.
{"title": "Ordered monolayers of R–COOH (R = undecyl) on bare Pt(111)", "method": "Plane-wave PAW DFT in VASP 6.6.1, at 0 K with no vibrations. rev-vdW-DF2 relaxed the structures, and r²SCAN+rVV10, optB88-vdW and BEEF-vdW are single points on those. The three vdW-DFs use VASP's recommended PAW datasets at 500 eV, and r²SCAN+rVV10 harder ones at 600 eV. The single points have real-space projectors, a dipole correction and on a metal a finer mesh of k-points than the relaxations. Smearing is Gaussian, of 0.15 eV on a metal and otherwise 0.03, and energies are extrapolated to none. At each density, rigid molecules with extended chains were packed from random starts, the learned potential PET-MAD-S with D3 relaxed and varied the best of those, and DFT relaxed the lowest few. The free molecule is the lowest of up to four conformers, with its chain extended.", "known_errors": "This kind of calculation missed our marks against measured monolayers, each of which was compared at its measured density, or else at the one with the lowest energy per molecule. For 33 layers the change of work function was off by 0.5 to 0.6 eV (69 to 87%, by the functional), mostly too negative, which is about as poor as guessing one value. Only 8 of those were measured from a clean face, and there rev-vdW-DF2 was off by 0.4 eV (56%). The tilts of 22 were off by 23° (109%), mostly too large. The thicknesses of 13 were off by 18%, and the densities of 18 by 19%, both mostly too small. The energies are unchecked. A second, harder search of 55 random layers found a packing over 0.1 eV lower for 3 of them, by up to 0.3 eV (16%). It moved their changes of work function, which depend strongly on the packing, by about 0.14 eV (12%) on average, and by up to 1.6 eV. Finer k-points moved 16 layers' energies by at most 0.02 eV (0.3% on average). The layer is a perfect crystal with at most three molecules in its cell, on a flat face. So small a cell can space the heads unevenly, which overstates a layer's crowding. A real layer has disordered chains, domains and pinholes, and may rebuild the face, as thiolates do on Cu, Ag and Au by binding adatoms. The search started from the stated form of the head, with acidic protons free to move, so another form may be lower. No barrier to forming the layer, or to its falling apart, was calculated. The energies leave out the entropy that a gas loses on binding, and any solvent, so they don't by themselves say which density forms. ", "face": {"name": "bare Pt(111)", "made": "The slab was cut from the bulk crystal, with 4 atomic layers. The lowest 2 are held at the bulk's places. It keeps the lattice constants of r²SCAN+rVV10, and was relaxed again in each layer's own cell."}, "molecule": {"formula": "C₁₂H₂₄O₂", "smiles": "OC(=O)CCCCCCCCCCC", "R": "undecyl"}, "equation": "R–COOH → RCOO* + ½ H₂", "notation": "* marks what is on the face, and a negative energy is downhill from the clean face and the gas. A tilt is from the face's normal, and the thickness runs from the clean face's highest atom to each molecule's highest, both other than H, and is averaged over the cell's molecules. The change of work function is that of the vacuum level over the face, against that under the slab.", "layers": [{"molecules_per_nm²": 5.0, "area_per_molecule_Å²": 20.0, "molecules_in_the_cell": 1, "k_points": "10×10", "energy_of_the_equation_per_molecule_eV": {"rev-vdW-DF2": -1.08, "r²SCAN+rVV10": -1.25, "optB88-vdW": -1.52, "BEEF-vdW": -0.49}, "energy_per_area_in_rev-vdW-DF2_eV_per_nm²": -5.4, "change_of_work_function_eV": {"rev-vdW-DF2": -2.15, "r²SCAN+rVV10": -2.15, "optB88-vdW": -2.09, "BEEF-vdW": -1.93}, "work_function_of_the_clean_slab_eV": {"rev-vdW-DF2": 5.98, "r²SCAN+rVV10": 5.84, "optB88-vdW": 5.99, "BEEF-vdW": 5.92}, "tilt_of_each_tail_degrees": [33], "thickness_Å": 14.9, "gauche_bonds_within_the_cell's_tails": 0, "each_molecule's_bonds_to_the_face_Å": ["O–Pt 2.11, O–Pt 2.13"], "packings_relaxed_with_the_potential": 57, "DFT's_other_packings_above_it_eV_per_molecule": [0.02, 0.15]}, {"molecules_per_nm²": 4.28, "area_per_molecule_Å²": 23.4, "molecules_in_the_cell": 2, "k_points": "4×9", "energy_of_the_equation_per_molecule_eV": {"rev-vdW-DF2": -1.07, "r²SCAN+rVV10": -1.24, "optB88-vdW": -1.5, "BEEF-vdW": -0.57}, "energy_per_area_in_rev-vdW-DF2_eV_per_nm²": -4.6, "change_of_work_function_eV": {"rev-vdW-DF2": -2.01, "r²SCAN+rVV10": -2.01, "optB88-vdW": -1.96, "BEEF-vdW": -1.82}, "work_function_of_the_clean_slab_eV": {"rev-vdW-DF2": 5.99, "r²SCAN+rVV10": 5.84, "optB88-vdW": 6.0, "BEEF-vdW": 5.92}, "tilt_of_each_tail_degrees": [42, 43], "thickness_Å": 13.5, "gauche_bonds_within_the_cell's_tails": 0, "each_molecule's_bonds_to_the_face_Å": ["O–Pt 2.12, O–Pt 2.12", "O–Pt 2.11, O–Pt 2.13"], "packings_relaxed_with_the_potential": 80, "DFT's_other_packings_above_it_eV_per_molecule": [0.0, 0.04]}, {"molecules_per_nm²": 3.75, "area_per_molecule_Å²": 26.7, "molecules_in_the_cell": 1, "k_points": "8×9", "energy_of_the_equation_per_molecule_eV": {"rev-vdW-DF2": -1.09, "r²SCAN+rVV10": -1.22, "optB88-vdW": -1.51, "BEEF-vdW": -0.69}, "energy_per_area_in_rev-vdW-DF2_eV_per_nm²": -4.1, "change_of_work_function_eV": {"rev-vdW-DF2": -1.89, "r²SCAN+rVV10": -1.9, "optB88-vdW": -1.86, "BEEF-vdW": -1.73}, "work_function_of_the_clean_slab_eV": {"rev-vdW-DF2": 5.99, "r²SCAN+rVV10": 5.84, "optB88-vdW": 6.0, "BEEF-vdW": 5.92}, "tilt_of_each_tail_degrees": [48], "thickness_Å": 12.7, "gauche_bonds_within_the_cell's_tails": 0, "each_molecule's_bonds_to_the_face_Å": ["O–Pt 2.11, O–Pt 2.13"], "packings_relaxed_with_the_potential": 78, "DFT's_other_packings_above_it_eV_per_molecule": [0.06, 0.08]}], "between_the_densities": {"molecules_per_nm²_with_the_lowest_energy_per_molecule": {"rev-vdW-DF2": 3.75, "r²SCAN+rVV10": 5.0, "optB88-vdW": 5.0, "BEEF-vdW": 3.75}, "one_density_is_within_0.05_eV_of_the_lowest_in_every_method": true, "energy_of_each_added_molecule_eV": {"from 3.75 to 4.28 per nm²": {"rev-vdW-DF2": -0.9, "r²SCAN+rVV10": -1.4, "optB88-vdW": -1.4, "BEEF-vdW": 0.3}, "from 4.28 to 5.00 per nm²": {"rev-vdW-DF2": -1.1, "r²SCAN+rVV10": -1.3, "optB88-vdW": -1.6, "BEEF-vdW": 0.0}}, "note": "An added molecule's energy is a small difference between two layers, which magnifies their errors several times."}, "structure_of_one_layer": {"molecules_per_nm²": 5.0, "cell_Å": [[-4.163, 2.404, 0.0], [0.0, -4.807, 0.0], [0.0, 0.0, 42.0]], "atoms_Å": ["Pt -1.39 -0.80 1.00 held", "Pt 0.00 -1.60 3.27 held", "Pt -2.78 -0.03 5.56", "Pt -1.36 -0.82 7.89", "Pt -2.78 1.60 1.00 held", "Pt -1.39 0.80 3.27 held", "Pt -4.17 2.40 5.52", "Pt -2.76 -3.22 7.77", "Pt 0.00 -3.21 1.00 held", "Pt -2.78 -1.60 3.27 held", "Pt -1.37 -2.39 5.56", "Pt -4.13 -0.83 7.87", "O -4.32 -0.99 9.97", "C -4.96 -1.93 10.54", "O -5.46 -2.98 10.00", "C -5.22 -1.77 12.02", "C -4.21 -0.89 12.75", "C -4.66 -0.56 14.18", "C -3.68 0.35 14.93", "C -4.16 0.73 16.33", "C -3.19 1.64 17.07", "C -3.66 2.02 18.47", "C -2.68 2.93 19.21", "C -3.13 3.32 20.62", "C -2.12 4.21 21.34", "C -2.55 4.59 22.76", "H -5.30 -2.77 12.48", "H -6.23 -1.31 12.09", "H -4.07 0.04 12.18", "H -3.22 -1.39 12.77", "H -5.65 -0.07 14.14", "H -4.80 -1.49 14.76", "H -2.70 -0.15 14.99", "H -3.52 1.27 14.33", "H -4.33 -0.19 16.92", "H -5.15 1.22 16.26", "H -2.20 1.14 17.14", "H -3.02 2.55 16.48", "H -4.65 2.52 18.41", "H -3.83 1.10 19.07", "H -2.51 3.85 18.61", "H -1.69 2.43 19.27", "H -3.29 2.40 21.22", "H -4.11 3.83 20.57", "H -1.97 5.13 20.74", "H -1.14 3.70 21.37", "H -2.66 3.69 23.39", "H -1.80 5.24 23.24", "H -3.51 5.12 22.76"]}, "run_times": ["rev-vdW-DF2 relaxation of a molecule in VASP, with the learned potential PET-MAD-S choosing the steps, 2 runs (38 atoms): 547 to 549 s each on 32 vCPUs (AMD EPYC).", "single points of a molecule in VASP, in rev-vdW-DF2, optB88-vdW, BEEF-vdW (38 atoms): 533 s on 32 vCPUs (AMD EPYC).", "single points of a molecule in VASP, in r²SCAN+rVV10 (38 atoms): 637 s on 32 vCPUs (AMD EPYC).", "rev-vdW-DF2 relaxation of a molecule in VASP, with the learned potential PET-MAD-S choosing the steps (2 atoms): 160 s on 8 vCPUs (AMD EPYC).", "single points of a molecule in VASP, in rev-vdW-DF2, optB88-vdW, BEEF-vdW (2 atoms): 206 s on 8 vCPUs (AMD EPYC).", "single points of a molecule in VASP, in r²SCAN+rVV10 (2 atoms): 183 s on 8 vCPUs (AMD EPYC).", "search over packings with the learned potential PET-MAD-S and D3, 2 runs (49 to 53 atoms): 142 to 273 s each on 16 vCPUs (AMD EPYC).", "rev-vdW-DF2 relaxation in VASP, with the learned potential PET-MAD-S choosing the steps, 11 runs (12 to 49 atoms): 663 to 5,283 s each on 16 vCPUs (AMD EPYC, Intel Xeon).", "single points in VASP, in rev-vdW-DF2, optB88-vdW, BEEF-vdW, 6 runs (12 to 49 atoms): 1,531 to 3,482 s each on 16 vCPUs (AMD EPYC).", "single points in VASP, in r²SCAN+rVV10, 6 runs (12 to 102 atoms): 1,917 to 6,454 s each on 32 vCPUs (AMD EPYC, Intel Xeon).", "single points in VASP, in rev-vdW-DF2, with spin (49 atoms): 1,416 s on 16 vCPUs (Intel Xeon).", "search over packings with the learned potential PET-MAD-S and D3 (102 atoms): 480 s on 32 vCPUs (Intel Xeon).", "rev-vdW-DF2 relaxation in VASP, with the learned potential PET-MAD-S choosing the steps, 6 runs (53 to 102 atoms): 948 to 5,341 s each on 32 vCPUs (AMD EPYC, Intel Xeon).", "single points in VASP, in rev-vdW-DF2, optB88-vdW, BEEF-vdW, 4 runs (53 to 102 atoms): 1,717 to 5,302 s each on 32 vCPUs (AMD EPYC, Intel Xeon).", "single points in VASP, in rev-vdW-DF2, with spin, 2 runs (53 to 102 atoms): 532 to 2,341 s each on 32 vCPUs (AMD EPYC)."]}